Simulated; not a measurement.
{"formula": "Sc4Ag3Ga", "space_group": "R-3m", "property": "orbital make-up of the electronic states", "method": {"name": "r²SCAN, with Löwdin's projections of the states", "program": "our DFT code", "known_error": "In our tests on 61 crystals, our DFT code and VASP agreed within 0.05 eV on a centre and 1 point on a share nine times in ten, but another choice of orbitals often changes a share by 10 to 60% of itself, and typically moves a centre by 0.1 eV, or by 0.3 for an early metal's d and 0.7 for a metal's p."}, "notes": ["Our DFT code projects the states on free atoms' orbitals, made orthogonal by Löwdin's method, and our own script averages over energy, so counts and shares are approximate.", "A shell's centre is the mean energy of the middle 80% of its filled states, over all its element's atoms, and its marks are the means around their 10% and 90% points. Its count includes its share of the bonds, so a formally empty shell has one too.", "Energies are from the Fermi level, and states are counted down to −12 eV, or −17 for Sc 3d, Ga 4s and Ga 4p. A shell may have gaps between its marks, so its centre is a mean and needn't be a level. Weight in a distant band can pull a mark far out, and the centre too.", "Densities of states are of both spins, and are converged to about 5%, except beside narrow peaks and in dips. Those at the Fermi level are averaged over about 0.1 eV, so beside a steep edge they take in its tail.", "The rest of the states lies in shells that aren't named, such as most elements' outer s, or in no orbital, as between the atoms. Most metals' empty p shells aren't projected on, so their neighbours' counts and shares take in part of that weight.", "The d shell of Sc is wide enough to take in part of the neighbours' states, so its weight in the filled states and at the Fermi level can be too high."], "structure": {"cell": {"a": 4.805, "c": 23.604}, "sites": [["Sc", "6c", 0, 0, 0.1266], ["Sc", "6c", 0, 0, 0.3764], ["Ag", "3a", 0, 0, 0], ["Ag", "6c", 0, 0, 0.2515], ["Ga", "3b", 0, 0, 0.5]], "relaxed_in": "r²SCAN", "starting_structure": "a guess, made by putting other elements into a known structure and scaling its cell"}, "values": {"filled_shells": {"Sc 3d": {"electrons_per_atom": 1.8, "centre_eV": -1.8, "lower_mark_eV": -5.4, "upper_mark_eV": -0.2}, "Ag 4d": {"electrons_per_atom": 9.7, "centre_eV": -5.37, "lower_mark_eV": -5.8, "upper_mark_eV": -4.7}, "Ga 4s": {"electrons_per_atom": 1.3, "centre_eV": -6.5, "lower_mark_eV": -7.7, "upper_mark_eV": -3.3}, "Ga 4p": {"electrons_per_atom": 3.0, "centre_eV": -2.17, "lower_mark_eV": -4.9, "upper_mark_eV": -0.7}}, "states_at_the_fermi_level_per_eV_per_atom": 0.71, "mean_states_per_eV_per_atom_in_ranges_from_the_fermi_level": {"−1.5 to 0 eV": 0.61, "−0.3 to 0 eV": 0.71, "0 to 0.3 eV": 0.81, "0 to 1.5 eV": 1.04}, "shares_at_the_fermi_level_percent": {"Sc 3d": 69, "Ga 4p": 7, "Ag 4d": 4, "the rest": 20}, "states_at_the_fermi_level_per_eV_per_atom_of_its_element": {"Sc 3d": 0.98, "Ag 4d": 0.076, "Ga 4s": 0.015, "Ga 4p": 0.38}}, "ground_state": {"method": "r²SCAN", "program": "our DFT code", "energy_above_hull_meV_per_atom": 12, "magnetic_order": "none"}, "notes_on_the_results": {"notes": ["Within 1.5 eV of the Fermi level the density of states, per eV and atom and averaged over about 0.1 eV, is highest (1.57) at +0.45 eV. It stays above half of that from +0.12 to +0.62 eV. Within 1.5 eV of the Fermi level it is lowest (0.39) at +0.75 eV."]}, "run_times": {"this_property": ["Our DFT code, r²SCAN single point with density of states (8 atoms, 9×9×9 k-mesh, 16×16×16 k-mesh for the density of states): 42 s on 16 vCPUs (Intel Xeon)."]}}